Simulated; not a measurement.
{"subject": "Segregation of P to the Σ5 (310)[001] symmetric tilt boundary of Rh (fcc)", "series": ["Guests at the Σ5 (310)[001] symmetric tilt boundary of Rh (fcc), in which the guest changes", "P at the grain boundaries of Rh (fcc), in which the boundary changes", "P at the Σ5 (310)[001] symmetric tilt boundary of fcc metals, in which the host changes"], "method": "Plane-wave PAW r²SCAN, at a cutoff of 450 eV, with no spin–orbit coupling, zero-point energy or entropy. The periodic cell has 152 sites and one guest for every 0.91 nm² of the boundary, 9.7 Å from its images. Its size is fixed, and its second boundary, whose atoms are held, is 11.8 Å away. The learned potential PET-MAD proposed forms at the boundary from 53 starts. r²SCAN relaxed 8 of those forms, mostly the likeliest to be lowest. The perfect crystal, in a cell of 108 sites, was searched likewise. The starts had the guest both on sites and in holes, and an atom that it replaces goes to the perfect crystal. A guest beside a vacancy wasn't tried, and a large one may lie lower there. Relaxations ran to 0.015 eV/Å, looser than the program's default, on 4 k-points with a Gaussian smearing of 0.25 eV. Each energy is a single point on 28 k-points, at a smearing of 0.15 eV, with a search for lower electronic states, extrapolated to no smearing. In those the program solves a few k-points and interpolates to the rest, which isn't its default, and the search's trials take a coarser mesh. The other cells' meshes are about as dense. The other methods are such single points on r²SCAN's lowest structures, scaled to their own volume of Rh: PBEsol (360 eV, lengths × 0.9943) and RPBE (360 eV, lengths × 1.0142). Neighbours are an element's atoms up to 1.25 times as far as its nearest. A segregation energy is a form's energy less that of the guest's lowest form in the perfect crystal, so a negative one means that the boundary binds it. Whether the guest would dissolve or precipitate isn't tested.", "known_errors": "In our tests on 14 cases in metals, twice the area moved the lowest segregation energy by 0.04 eV on average (6% of the mean size, and at most 0.20 eV), and the change in the work of separation by 0.05 eV on average (5% of the mean size, and at most 0.39 eV). Harder searches on other potentials found a form over 0.05 eV lower, in the bulk or at the boundary, in none of 40 random cases, and on the faces in 1 of 40.", "lab_check": "This sort missed its lab check, of segregation energies in metals. Differences between guests' enthalpies in one metal were off by 0.43 eV, or 139% of their measured size. The median of three of our higher-energy boundaries stood for a polycrystal. Ours is the lowest site's energy at 0 K, while a measurement is made hot, and averages over many sites.", "clean_boundary": {"method": "r²SCAN", "crystal": "fcc", "sigma": 5, "disorientation_deg": 36.87, "energy_J_m2": 1.458, "excess_volume_A": 0.35, "work_of_separation_J_m2": 4.14, "roomiest_hole_radius_A": 2.08, "roomiest_hole_radius_in_the_bulk_A": 1.9, "repeat_in_coincidence_cells": 1, "found_by": "A search of 3,467 trials on interatomic potentials, ranked by the learned PET-MAD, varied the grains' slide, the boundary's number of atoms and its repeat, at the crystal's composition. r²SCAN relaxed the lowest candidates, and this is the lowest of those that ended soundly, or the simplest that ties with it."}, "in_the_perfect_crystal": [{"form": "in place of Rh", "r²SCAN": {"site_without_the_guest": {"neighbours": "12 Rh at a mean 2.69 Å", "Voronoi_volume_A3": 13.7}, "guest_to_neighbours_A": {"Rh": [2.5, 2.52, 2.52, 2.54, 2.65, 2.65, 2.69, 2.69, 2.81, 2.82, 2.83, 2.85]}, "guest_Voronoi_volume_A3": 13.4, "largest_move_of_the_host_A": 0.03, "guest_Bader_charge_e": -0.08}}, {"form": "interstitial", "r²SCAN": {"nearest_site_of_the_clean_cell_A": 1.9, "guest_to_neighbours_A": {"Rh": [2.15, 2.15, 2.15, 2.15, 2.15, 2.15]}, "guest_Voronoi_volume_A3": 9.9, "largest_move_of_the_host_A": 0.25, "guest_Bader_charge_e": 0.57, "above_the_lowest_eV": 1.03}}], "at_the_boundary": [{"form": "interstitial, 0.7 Å from the plane", "such_places_per_nm2": 8.76, "r²SCAN": {"nearest_site_of_the_clean_cell_A": 1.79, "guest_to_neighbours_A": {"Rh": [2.24, 2.27, 2.27, 2.27, 2.4, 2.47, 2.47]}, "guest_Voronoi_volume_A3": 11.4, "largest_move_of_the_host_A": 0.81, "guest_Bader_charge_e": 0.15, "segregation_energy_eV": -1.8}}, {"form": "in place of Rh, 0.6 Å from the plane", "such_places_per_nm2": 8.76, "r²SCAN": {"site_without_the_guest": {"neighbours": "9 Rh at a mean 2.63 Å", "Voronoi_volume_A3": 14.4}, "guest_to_neighbours_A": {"Rh": [2.27, 2.38, 2.39, 2.39, 2.46, 2.65, 2.66, 2.82, 2.83]}, "guest_Voronoi_volume_A3": 12.8, "largest_move_of_the_host_A": 0.39, "guest_Bader_charge_e": -0.02, "segregation_energy_eV": -1.41}}, {"form": "in place of Rh, 1.8 Å from the plane", "such_places_per_nm2": 8.76, "r²SCAN": {"site_without_the_guest": {"neighbours": "10 Rh at a mean 2.64 Å", "Voronoi_volume_A3": 14.3}, "guest_to_neighbours_A": {"Rh": [2.33, 2.4, 2.4, 2.46, 2.49, 2.53, 2.7, 2.71, 2.85, 2.86]}, "guest_Voronoi_volume_A3": 13.1, "largest_move_of_the_host_A": 0.32, "guest_Bader_charge_e": 0.0, "segregation_energy_eV": -1.29}}, {"form": "near a site of Rh, whose atom it has pushed into a hole, 1.9 Å from the plane", "such_places_per_nm2": 8.76, "r²SCAN": {"site_without_the_guest": {"neighbours": "11 Rh at a mean 2.78 Å", "Voronoi_volume_A3": 16.0}, "guest_off_that_site_A": 0.91, "guest_to_neighbours_A": {"Rh": [2.15, 2.21, 2.26, 2.26, 2.36]}, "guest_Voronoi_volume_A3": 12.3, "largest_move_of_the_host_but_for_the_pushed_atom_A": 0.21, "guest_Bader_charge_e": 0.24, "segregation_energy_eV": -1.17}}, {"form": "interstitial, 0.2 Å from the plane", "such_places_per_nm2": 8.76, "r²SCAN": {"nearest_site_of_the_clean_cell_A": 1.6, "guest_to_neighbours_A": {"Rh": [2.15, 2.2, 2.21, 2.22, 2.34]}, "guest_Voronoi_volume_A3": 12.1, "largest_move_of_the_host_A": 0.6, "guest_Bader_charge_e": 0.3, "segregation_energy_eV": -1.15}}, {"form": "near a site of Rh, whose atom it has pushed into a hole, 1.6 Å from the plane", "such_places_per_nm2": 8.76, "r²SCAN": {"site_without_the_guest": {"neighbours": "10 Rh at a mean 2.64 Å", "Voronoi_volume_A3": 14.3}, "guest_off_that_site_A": 0.78, "guest_to_neighbours_A": {"Rh": [2.26, 2.29, 2.3, 2.31, 2.35, 2.5, 2.65]}, "guest_Voronoi_volume_A3": 12.5, "largest_move_of_the_host_but_for_the_pushed_atom_A": 1.17, "guest_Bader_charge_e": 0.14, "segregation_energy_eV": -1.04}}, {"form": "in place of Rh, 1.0 Å from the plane (the roomiest site)", "such_places_per_nm2": 8.76, "r²SCAN": {"site_without_the_guest": {"neighbours": "11 Rh at a mean 2.78 Å", "Voronoi_volume_A3": 16.0}, "guest_off_that_site_A": 0.41, "guest_to_neighbours_A": {"Rh": [2.4, 2.47, 2.49, 2.52, 2.54, 2.54, 2.89, 2.89, 2.9, 2.91]}, "guest_Voronoi_volume_A3": 14.8, "largest_move_of_the_host_A": 0.12, "guest_Bader_charge_e": -0.07, "segregation_energy_eV": -0.27}}, {"form": "in place of Rh, 3.5 Å from the plane (the tightest site)", "such_places_per_nm2": 8.76, "r²SCAN": {"site_without_the_guest": {"neighbours": "12 Rh at a mean 2.68 Å", "Voronoi_volume_A3": 13.7}, "guest_off_that_site_A": 0.38, "guest_to_neighbours_A": {"Rh": [2.38, 2.4, 2.4, 2.44, 2.44, 2.45, 2.73, 2.73, 2.83, 2.83]}, "guest_Voronoi_volume_A3": 12.6, "largest_move_of_the_host_A": 0.78, "guest_Bader_charge_e": 0.02, "segregation_energy_eV": -0.2}}], "lowest_form": {"segregation_energy_eV": {"r²SCAN": -1.8, "PBEsol": -1.77, "RPBE": -1.73}, "agreement": "The methods agree on the sign. In r²SCAN, PBEsol and RPBE the boundary binds the guest. They span 0.07 eV, or 4% of the largest."}, "cohesion": {"method": "The cell is parted at the weakest cut that was found for the clean boundary (others may be as weak) by 13 Å of vacuum, with a dipole correction, and relaxed. The change in the work of separation is the guest's energy on the faces less that in its lowest form at the boundary (Rice and Wang's measure), so a positive one strengthens it and a negative one embrittles it. This is ideal brittle parting, with no plasticity, and it matters only as far as the guest gathers there. r²SCAN relaxed 3 of the potential's forms on the faces.", "lab_check": "This sort passed its lab check, of the sign of a guest's effect on cohesion in metals. Most of those measurements are loose, and the size of the change is unchecked.", "with_the_guest_in_its_lowest_form_on_or_just_under_either_face": {"form": "added, 0.2 Å beyond the outermost plane of a face", "r²SCAN": {"guest_to_neighbours_A": {"Rh": [2.31, 2.36, 2.37, 2.42, 2.62, 2.62]}, "largest_move_of_the_host_A": 0.11, "guest_Bader_charge_e": -0.09, "change_in_work_function_eV": 0.07, "segregation_energy_eV": -2.62}, "change_in_work_of_separation_eV_per_guest": {"r²SCAN": -0.81, "PBEsol": -0.81, "RPBE": -0.67}, "at_this_coverage": {"r²SCAN": {"J_m2": -0.14, "percent_of_the_clean_work": -3.4}}, "agreement": "The methods agree on the sign. In r²SCAN, PBEsol and RPBE it lowers the work of separation of the boundary. They span 0.14 eV, or 17% of the largest."}, "with_the_guest_left_where_that_cut_finds_it": "the same form"}, "structure": {"about": "The lowest form at the boundary, relaxed in r²SCAN, in Å, from the guest outwards. The boundary is normal to z.", "cell": [[7.601, 6.009, 0.0], [-7.601, 6.009, 0.0], [0.0, 0.0, 23.541]], "atoms": "P 0.00 0.00 0.00; Rh 0.00 1.35 -1.79; Rh 2.00 -0.01 1.09; Rh -1.99 -0.01 1.09; Rh 0.00 -2.24 -0.39; Rh 0.00 1.81 1.57; Rh -1.98 -0.61 -1.34; Rh 1.99 -0.61 -1.34; Rh 0.00 -0.62 2.79; Rh -1.95 2.33 -0.15; Rh 1.95 2.33 -0.15; Rh 0.00 -1.14 -3.04; Rh -1.88 -2.45 2.11; Rh 1.88 -2.45 2.11; Rh -1.90 1.20 3.43; Rh 1.90 1.20 3.44; Rh -1.90 0.66 -3.64; Rh 1.90 0.66 -3.64; Rh 3.79 -1.81 0.29; Rh -3.80 -1.81 0.29; Rh 0.00 4.22 0.26; Rh -1.90 -2.95 -2.47; Rh 1.90 -2.95 -2.47; Rh -2.02 -3.83 -0.14; Rh 2.02 -3.83 -0.14; Rh -1.91 3.06 -2.52; Rh -3.80 1.27 -1.81; Rh 1.91 3.06 -2.52; Rh 3.81 1.27 -1.81; Rh 3.80 1.79 1.62; Rh -3.80 1.79 1.62; Rh 0.00 -4.25 1.53; Rh 1.89 3.57 2.16; Rh -1.89 3.57 2.16; Rh -3.82 -0.63 2.82; Rh 3.82 -0.63 2.82; Rh 0.00 2.47 -4.26; Rh 0.00 -3.01 3.95; Rh 0.00 2.99 4.01; Rh -3.81 -1.15 -3.04; Rh 3.81 -1.15 -3.04; Rh -1.89 -1.22 4.55; Rh 1.89 -1.22 4.55; Rh 0.00 -4.78 -1.72; Rh 0.00 0.59 5.19; Rh 0.00 0.05 -5.44; Rh -1.89 -1.75 -4.84; Rh 1.90 -1.75 -4.84; Rh 0.00 -3.55 -4.21; Rh 0.00 4.85 -2.99; Rh 5.69 -0.06 1.09; Rh -5.69 -0.06 1.09; Rh -5.68 -0.65 -1.30; Rh 5.68 -0.65 -1.30; Rh 0.00 5.38 2.78; Rh -3.81 2.46 -4.23; Rh 3.81 2.46 -4.23; Rh -3.79 -3.01 3.99; Rh -3.81 3.00 3.99; Rh -3.81 0.59 5.18; Rh 3.81 0.59 5.18; Rh -1.91 2.41 5.80; Rh 1.91 2.41 5.80; Rh -1.90 1.84 -6.02; Rh 1.90 1.84 -6.02; Rh 0.00 -1.81 6.37; Rh -3.81 0.05 -5.43; Rh 3.81 0.05 -5.44; Rh -1.89 4.26 -4.86; Rh 1.89 4.26 -4.86; Rh -5.72 1.19 3.40; Rh 5.72 1.19 3.40; Rh 5.72 0.64 -3.59; Rh -5.72 0.64 -3.59; Rh 0.00 -2.37 -6.62; Rh -1.90 -3.61 5.79; Rh 1.90 -3.61 5.79; Rh 1.90 -0.01 6.95; Rh -1.90 -0.01 6.95; Rh -5.72 -1.22 4.58; Rh 5.72 -1.22 4.58; Rh 0.00 -5.41 5.18; Rh -1.90 -0.56 -7.25; Rh 1.90 -0.56 -7.25; Rh -1.89 -4.17 -6.00; Rh 1.90 -4.17 -6.00; Rh 0.00 3.65 -6.65; Rh -3.80 -1.81 6.38; Rh 3.80 -1.81 6.38; Rh 0.00 4.20 6.39; Rh 0.00 1.79 7.57; Rh 0.00 1.23 -7.83; Rh -3.80 -2.37 -6.62; Rh 3.80 -2.37 -6.62; Rh 0.00 -5.96 -5.42; Rh -3.80 1.80 7.57; Rh 0.00 -4.21 7.57; Rh 3.81 1.80 7.57; Rh -1.90 -2.39 8.20; Rh 1.90 -2.39 8.20; Rh -3.80 1.23 -7.82; Rh 3.81 1.23 -7.82; Rh 0.00 -0.60 8.78; Rh -5.70 -0.01 6.95; Rh 5.70 -0.01 6.95; Rh 0.00 -1.19 -9.02; Rh -1.90 -2.99 -8.39; Rh 1.90 -2.99 -8.39; Rh -1.90 3.02 -8.40; Rh 1.91 3.02 -8.40; Rh -1.90 3.61 8.21; Rh 1.91 3.61 8.21; Rh 0.00 -4.78 -7.82; Rh -5.70 -0.56 -7.25; Rh 5.70 -0.56 -7.25; Rh -1.90 1.22 9.28; Rh 1.90 1.22 9.28; Rh -3.80 -0.59 8.79; Rh 3.80 -0.59 8.79; Rh -1.90 0.63 -9.65; Rh 1.91 0.63 -9.65; Rh -3.80 -1.18 -9.02; Rh 3.80 -1.18 -9.02; Rh 0.00 4.83 -9.03; Rh 0.00 5.41 8.79; Rh 0.00 -3.00 10.06; Rh 0.00 3.01 10.06; Rh 0.00 2.42 -10.24; Rh -1.90 -1.10 10.46; Rh 1.90 -1.10 10.46; Rh 0.00 -3.59 -10.23; Rh -5.70 1.22 9.28; Rh 5.71 1.22 9.28; Rh -1.90 -1.79 -10.73; Rh 1.90 -1.79 -10.73; Rh -3.80 -3.00 10.06; Rh -3.80 3.01 10.06; Rh -3.80 2.42 -10.24; Rh 3.81 2.42 -10.24; Rh -5.70 0.63 -9.65; Rh 5.71 0.63 -9.65; Rh 0.00 0.00 -11.51; Rh -1.90 4.22 -10.73; Rh 1.90 4.22 -10.73; Rh -1.90 1.91 11.63; Rh 1.90 1.91 11.63; Rh -5.70 -1.10 10.46; Rh 5.71 -1.10 10.46; Rh -3.80 0.00 -11.51; Rh 3.81 0.00 -11.51; Rh -1.90 -4.10 11.63; Rh 1.90 -4.10 11.63; Rh -7.60 0.00 -11.51"}, "run_times": ["relaxations with the learned potential PET-MAD, which propose the guest's sites, 3 runs (108 to 152 atoms): 115 to 360 s each on 16 vCPUs (AMD EPYC).", "r²SCAN relaxation, 16 runs (108 to 153 atoms): 100 to 1,021 s each on 8 vCPUs (AMD EPYC, Intel Xeon).", "r²SCAN single point, with a search for lower electronic states, in the DFT code, 13 runs (108 to 153 atoms): 33 to 248 s each on one H200.", "r²SCAN single point, with a search for lower electronic states, in the DFT code (109 atoms): 35 s on one H100.", "PBEsol stresses of the perfect crystal, for its lattice, in the DFT code (1 atoms): 6 s on 16 vCPUs (AMD EPYC).", "PBEsol single point, with a search for lower electronic states, in the DFT code, 2 runs (108 atoms): 144 to 214 s each on 8 vCPUs (AMD EPYC).", "RPBE stresses of the perfect crystal, for its lattice, in the DFT code (1 atoms): 5 s on 16 vCPUs (AMD EPYC).", "RPBE single point, with a search for lower electronic states, in the DFT code, 2 runs (108 atoms): 247 to 356 s each on 8 vCPUs (AMD EPYC).", "PBEsol single point, with a search for lower electronic states, in the DFT code, 3 runs (152 to 153 atoms): 404 to 1,076 s each on 16 vCPUs (AMD EPYC, Intel Xeon).", "RPBE single point, with a search for lower electronic states, in the DFT code, 2 runs (152 to 153 atoms): 24 to 33 s each on one H200.", "RPBE single point, with a search for lower electronic states, in the DFT code, 2 runs (152 to 153 atoms): 365 to 832 s each on 16 vCPUs (AMD EPYC, Intel Xeon).", "r²SCAN relaxation, 4 runs (152 to 153 atoms): 291 to 549 s each on 16 vCPUs (AMD EPYC).", "r²SCAN relaxation (152 atoms): 20 s on one H200.", "r²SCAN single point, with a search for lower electronic states, in the DFT code (152 atoms): 3,318 s on 16 vCPUs (AMD EPYC).", "PBEsol single point, with a search for lower electronic states, in the DFT code (152 atoms): 39 s on one H200."]}